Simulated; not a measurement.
{"subject": "Segregation of O to the Σ13 (510)[001] symmetric tilt boundary of W (bcc)", "series": ["Guests at the Σ13 (510)[001] symmetric tilt boundary of W (bcc), in which the guest changes", "O at the grain boundaries of W (bcc), in which the boundary changes", "O at the Σ13 (510)[001] symmetric tilt boundary of bcc metals, in which the host changes"], "method": "Plane-wave PAW r²SCAN, at a cutoff of 540 eV, with no spin–orbit coupling, zero-point energy or entropy. The periodic cell has 126 sites and one guest for every 0.77 nm² of the boundary, 9.4 Å from its images. Its size is fixed, and its second boundary, whose atoms are held, is 13.3 Å away. The learned potential PET-MAD proposed forms at the boundary from 62 starts. r²SCAN relaxed 10 of those forms, mostly the likeliest to be lowest. The perfect crystal, in a cell of 128 sites, was searched likewise. The starts had the guest both on sites and in holes, and an atom that it replaces goes to the perfect crystal. A guest beside a vacancy wasn't tried, and a large one may lie lower there. Relaxations ran to 0.015 eV/Å, looser than the program's default, on 6 k-points with a Gaussian smearing of 0.25 eV. Each energy is a single point on 30 k-points, at a smearing of 0.15 eV, with a search for lower electronic states, extrapolated to no smearing. In those the program solves a few k-points and interpolates to the rest, which isn't its default, and the search's trials take a coarser mesh. The other cells' meshes are about as dense. The other methods are such single points on r²SCAN's lowest structures, scaled to their own volume of W: PBEsol (510 eV, lengths × 0.9952) and RPBE (510 eV, lengths × 1.0091). Neighbours are an element's atoms up to 1.25 times as far as its nearest. A segregation energy is a form's energy less that of the guest's lowest form in the perfect crystal, so a negative one means that the boundary binds it. Whether the guest would dissolve or precipitate isn't tested.", "known_errors": "In our tests on 14 cases in metals, twice the area moved the lowest segregation energy by 0.04 eV on average (6% of the mean size, and at most 0.20 eV), and the change in the work of separation by 0.05 eV on average (5% of the mean size, and at most 0.39 eV). Harder searches on other potentials found a form over 0.05 eV lower, in the bulk or at the boundary, in none of 40 random cases, and on the faces in 1 of 40.", "lab_check": "This sort missed its lab check, of segregation energies in metals. Differences between guests' enthalpies in one metal were off by 0.43 eV, or 139% of their measured size. The median of three of our higher-energy boundaries stood for a polycrystal. Ours is the lowest site's energy at 0 K, while a measurement is made hot, and averages over many sites.", "clean_boundary": {"method": "r²SCAN", "crystal": "bcc", "sigma": 13, "disorientation_deg": 22.62, "energy_J_m2": 2.472, "excess_volume_A": 0.27, "work_of_separation_J_m2": 5.96, "roomiest_hole_radius_A": 2.35, "roomiest_hole_radius_in_the_bulk_A": 1.77, "repeat_in_coincidence_cells": 1, "found_by": "A search of 2,259 trials on interatomic potentials, ranked by the learned PET-MAD, varied the grains' slide, the boundary's number of atoms and its repeat, at the crystal's composition. r²SCAN relaxed the lowest candidates, and this is the lowest of those that ended soundly, or the simplest that ties with it."}, "in_the_perfect_crystal": [{"form": "interstitial", "r²SCAN": {"nearest_site_of_the_clean_cell_A": 1.76, "guest_to_neighbours_A": {"W": [1.95, 1.95, 1.96, 1.96]}, "guest_Voronoi_volume_A3": 10.2, "largest_move_of_the_host_A": 0.19, "guest_Bader_charge_e": -1.31}}, {"form": "in place of W", "r²SCAN": {"site_without_the_guest": {"neighbours": "14 W at a mean 2.92 Å", "Voronoi_volume_A3": 15.9}, "guest_off_that_site_A": 1.28, "guest_to_neighbours_A": {"W": [2.05, 2.21, 2.21, 2.21, 2.21]}, "guest_Voronoi_volume_A3": 13.7, "largest_move_of_the_host_A": 0.16, "guest_Bader_charge_e": -1.23, "above_the_lowest_eV": 0.28}}], "at_the_boundary": [{"form": "interstitial, 0.9 Å from the plane", "such_places_per_nm2": 7.81, "r²SCAN": {"nearest_site_of_the_clean_cell_A": 1.65, "guest_to_neighbours_A": {"W": [1.99, 1.99, 2.1, 2.1]}, "guest_Voronoi_volume_A3": 13.2, "largest_move_of_the_host_A": 0.41, "guest_Bader_charge_e": -1.27, "segregation_energy_eV": -3.44}}, {"form": "interstitial, 0.7 Å from the plane", "such_places_per_nm2": 7.81, "r²SCAN": {"nearest_site_of_the_clean_cell_A": 1.74, "guest_to_neighbours_A": {"W": [1.99, 2.07, 2.07, 2.08]}, "guest_Voronoi_volume_A3": 13.0, "largest_move_of_the_host_A": 0.35, "guest_Bader_charge_e": -1.28, "segregation_energy_eV": -3.35}}, {"form": "in place of W, 0.8 Å from the plane", "such_places_per_nm2": 7.81, "r²SCAN": {"site_without_the_guest": {"neighbours": "10 W at a mean 2.80 Å", "Voronoi_volume_A3": 16.4}, "guest_off_that_site_A": 1.41, "guest_to_neighbours_A": {"W": [2.05, 2.11, 2.11, 2.14]}, "guest_Voronoi_volume_A3": 14.9, "largest_move_of_the_host_A": 0.34, "guest_Bader_charge_e": -1.26, "segregation_energy_eV": -3.06}}, {"form": "interstitial, on the plane", "such_places_per_nm2": 3.91, "r²SCAN": {"nearest_site_of_the_clean_cell_A": 1.87, "guest_to_neighbours_A": {"W": [2.02, 2.02, 2.24, 2.24]}, "guest_Voronoi_volume_A3": 12.4, "largest_move_of_the_host_A": 0.17, "guest_Bader_charge_e": -1.26, "segregation_energy_eV": -2.81}}, {"form": "interstitial, on the plane", "such_places_per_nm2": 3.91, "r²SCAN": {"nearest_site_of_the_clean_cell_A": 1.71, "guest_to_neighbours_A": {"W": [2.04, 2.04, 2.09, 2.09]}, "guest_Voronoi_volume_A3": 12.1, "largest_move_of_the_host_A": 0.51, "guest_Bader_charge_e": -1.3, "segregation_energy_eV": -2.53}}], "lowest_form": {"segregation_energy_eV": {"r²SCAN": -3.44, "PBEsol": -3.21, "RPBE": -3.15}, "agreement": "The methods agree on the sign. In r²SCAN, PBEsol and RPBE the boundary binds the guest. They span 0.29 eV, or 8% of the largest."}, "cohesion": {"method": "The cell is parted at the weakest cut that was found for the clean boundary (others may be as weak) by 13 Å of vacuum, with a dipole correction, and relaxed. The change in the work of separation is the guest's energy on the faces less that in its lowest form at the boundary (Rice and Wang's measure), so a positive one strengthens it and a negative one embrittles it. This is ideal brittle parting, with no plasticity, and it matters only as far as the guest gathers there. r²SCAN relaxed 5 of the potential's forms on the faces.", "lab_check": "This sort passed its lab check, of the sign of a guest's effect on cohesion in metals. Most of those measurements are loose, and the size of the change is unchecked.", "with_the_guest_in_its_lowest_form_on_or_just_under_either_face": {"form": "added, 1.0 Å beyond the outermost plane of a face", "r²SCAN": {"guest_to_neighbours_A": {"W": [1.98, 2.01, 2.24]}, "largest_move_of_the_host_A": 0.31, "guest_Bader_charge_e": -1.17, "change_in_work_function_eV": 0.12, "segregation_energy_eV": -5.57}, "change_in_work_of_separation_eV_per_guest": {"r²SCAN": -2.13, "PBEsol": -2.01, "RPBE": -2.19}, "at_this_coverage": {"r²SCAN": {"J_m2": -0.44, "percent_of_the_clean_work": -7.5}}, "agreement": "The methods agree on the sign. In r²SCAN, PBEsol and RPBE it lowers the work of separation of the boundary. They span 0.18 eV, or 8% of the largest."}, "with_the_guest_left_where_that_cut_finds_it": {"form": "added, 0.6 Å beyond the outermost plane of a face", "r²SCAN": {"guest_to_neighbours_A": {"W": [1.85, 2.01]}, "largest_move_of_the_host_A": 0.25, "guest_Bader_charge_e": -1.09, "change_in_work_function_eV": 0.08, "segregation_energy_eV": -5.1}, "change_in_work_of_separation_eV_per_guest": {"r²SCAN": -1.66, "PBEsol": -1.63, "RPBE": -1.86}, "at_this_coverage": {"r²SCAN": {"J_m2": -0.35, "percent_of_the_clean_work": -5.8}}, "agreement": "The methods agree on the sign. In r²SCAN, PBEsol and RPBE it lowers the work of this parting, which isn't the easiest. They span 0.23 eV, or 12% of the largest."}}, "structure": {"about": "The lowest form at the boundary, relaxed in r²SCAN, in Å, from the guest outwards. The boundary is normal to z.", "cell": [[4.753, 8.079, 0.0], [-4.753, 8.079, 0.0], [0.0, 0.0, 26.636]], "atoms": "O 0.00 0.00 0.00; W 0.00 -1.50 1.30; W 0.00 1.94 -0.46; W -1.56 -0.17 -1.39; W 1.56 -0.17 -1.39; W 0.00 1.67 2.21; W 0.00 -2.00 -2.67; W 0.00 1.12 -3.33; W 3.19 -1.35 0.91; W -3.19 -1.35 0.91; W -1.58 -0.24 3.21; W 1.59 -0.24 3.21; W -1.57 -3.15 -0.70; W 1.57 -3.15 -0.70; W 3.16 1.69 -0.39; W -3.16 1.69 -0.38; W -1.59 3.51 0.92; W 1.60 3.51 0.92; W -1.61 3.05 -2.13; W 1.61 3.06 -2.13; W -3.16 1.63 2.19; W 3.16 1.63 2.19; W -1.59 -3.25 2.60; W 1.60 -3.25 2.60; W 3.16 -1.97 -2.61; W -3.17 -1.97 -2.61; W 0.00 -4.61 0.93; W 3.17 1.11 -3.32; W -3.17 1.11 -3.32; W -1.59 -0.73 -4.51; W 1.59 -0.73 -4.51; W 0.00 -2.04 4.47; W 0.00 4.96 -0.71; W -1.57 2.95 3.92; W 1.58 2.95 3.92; W 0.00 1.06 5.15; W 0.00 -5.06 -2.10; W 0.00 4.89 2.55; W 1.58 -3.82 -3.91; W -1.58 -3.82 -3.91; W 0.00 4.26 -3.91; W -3.17 -2.03 4.45; W 3.18 -2.03 4.45; W 1.59 2.38 -5.15; W -1.59 2.38 -5.15; W -3.17 1.06 5.14; W 3.17 1.06 5.14; W 0.00 -2.60 -5.77; W 0.00 0.51 -6.38; W 0.00 -5.13 3.93; W -1.58 -0.79 6.33; W 1.59 -0.79 6.33; W 3.17 -2.59 -5.76; W -3.17 -2.59 -5.76; W 0.00 4.20 5.72; W -1.59 -3.88 5.73; W 1.59 -3.88 5.73; W 3.17 0.51 -6.38; W -3.17 0.51 -6.38; W -1.58 2.33 6.97; W 1.59 2.33 6.97; W 0.00 -5.70 -5.15; W 0.00 3.62 -7.02; W -1.59 -1.37 -7.62; W 1.59 -1.37 -7.62; W 0.00 7.92 -1.36; W 0.00 -2.65 7.60; W 0.00 0.47 8.20; W 1.58 -4.46 -7.02; W -1.59 -4.46 -7.02; W 0.00 7.86 3.19; W 1.58 1.77 -8.20; W -1.59 1.77 -8.20; W 0.00 7.34 -4.50; W -3.17 -2.64 7.59; W 3.17 -2.64 7.59; W -3.17 0.47 8.20; W 3.17 0.47 8.20; W 0.00 -5.75 6.97; W 0.00 -0.14 -9.41; W 0.00 -3.23 -8.91; W 0.00 3.59 8.85; W 0.00 7.29 6.33; W -1.58 -1.40 9.45; W 1.59 -1.40 9.45; W 3.17 -0.14 -9.41; W -3.17 -0.14 -9.41; W -1.58 -4.49 8.85; W 1.58 -4.49 8.85; W 0.00 6.71 -7.62; W 1.58 4.85 -8.91; W -1.59 4.85 -8.91; W 1.58 1.74 10.03; W -1.58 1.74 10.03; W 0.00 -6.31 -8.20; W 0.00 3.05 -10.17; W -1.58 -2.05 -10.78; W 1.58 -2.05 -10.78; W 0.00 -3.25 10.73; W 0.00 -0.16 11.24; W -1.58 1.17 -11.12; W 1.58 1.17 -11.12; W 1.58 -5.03 -10.16; W -1.59 -5.03 -10.17; W 0.00 6.68 9.45; W -3.17 -0.16 11.24; W 3.17 -0.16 11.24; W 0.00 -6.34 10.03; W -1.58 4.83 10.73; W 1.59 4.83 10.73; W 0.00 6.03 -10.78; W 0.00 3.04 11.99; W 0.00 -0.66 -12.41; W 3.17 -0.66 -12.41; W -3.17 -0.66 -12.41; W -1.58 -2.05 12.60; W 1.58 -2.05 12.60; W 0.00 -3.87 -12.41; W 0.00 -6.91 -11.12; W -1.58 1.17 12.95; W 1.58 1.17 12.95; W -1.59 -5.04 11.99; W 1.58 -5.04 11.99; W -1.58 4.21 -12.41; W 1.58 4.21 -12.41; W 0.00 6.03 12.60; W 0.00 -6.91 12.95"}, "run_times": ["relaxations with the learned potential PET-MAD, which propose the guest's sites, 4 runs (126 to 128 atoms): 50 to 149 s each on 16 vCPUs (AMD EPYC, Intel Xeon).", "r²SCAN relaxation, 8 runs (126 to 129 atoms): 142 to 896 s each on 8 vCPUs (AMD EPYC, AMD EPYC 9755, Intel Xeon 6975P-C).", "r²SCAN single point, with a search for lower electronic states, in the DFT code (128 atoms): 325 s on 16 vCPUs (AMD EPYC).", "r²SCAN single point, with a search for lower electronic states, in the DFT code, 2 runs (128 to 129 atoms): 34 to 43 s each on one H200.", "PBEsol stresses of the perfect crystal, for its lattice, in the DFT code (1 atoms): 4 s on 16 vCPUs (AMD EPYC).", "PBEsol single point, with a search for lower electronic states, in the DFT code, 2 runs (128 to 129 atoms): 16 to 17 s each on one H200.", "RPBE stresses of the perfect crystal, for its lattice, in the DFT code (1 atoms): 5 s on 16 vCPUs (AMD EPYC).", "RPBE single point, with a search for lower electronic states, in the DFT code, 2 runs (128 to 129 atoms): 18 to 27 s each on one H200.", "r²SCAN relaxation, 13 runs (125 to 127 atoms): 13 to 43 s each on one H100.", "r²SCAN single point, with a search for lower electronic states, in the DFT code, 9 runs (126 to 127 atoms): 52 to 97 s each on one H100.", "r²SCAN relaxation, 4 runs (127 atoms): 303 to 414 s each on 16 vCPUs (AMD EPYC 9755, Intel Xeon, Intel Xeon 6975P-C).", "PBEsol single point, with a search for lower electronic states, in the DFT code, 5 runs (126 to 127 atoms): 27 to 45 s each on one H100.", "RPBE single point, with a search for lower electronic states, in the DFT code, 5 runs (126 to 127 atoms): 26 to 43 s each on one H100."]}